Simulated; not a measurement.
{"formula": "FrHS3", "space_group": "P2_1", "property": "band gap", "method": {"name": "HSE06, without phonons or spin–orbit coupling, but for the values that name the coupling", "program": "dft", "known_error": "In our tests on 150 semiconductors to which it gave 1 to 4 eV, HSE06 missed the measured gap by 0.3 eV on average, and was up to about 1 eV too narrow in ionic ones."}, "notes": ["The change that spin–orbit coupling makes to the gap is from HSE06 made self-consistent with it.", "Coordinates of k are in the reciprocal axes of the conventional cell.", "The remaining notes are on the crystal's structure and ground state.", "Nearly all the compounds of Fr from which the hull is built are copies of like elements' compounds, so a missing competing phase is likelier than usual."], "caution": "The crystal's structure or ground state is in some doubt; see the notes after the results.", "structure": {"cell": {"a": 4.805, "b": 8.373, "c": 7.733, "beta": 116.18}, "sites": [["Fr", "2a", 0.1489, 0, 0.2046], ["H", "2a", 0.3701, 0.4822, 0.2365], ["S", "2a", 0.0073, 0.8782, 0.623], ["S", "2a", 0.2097, 0.5708, 0.3183], ["S", "2a", 0.3982, 0.8153, 0.8648]], "relaxed_in": "r²SCAN+rVV10", "starting_structure": "a guess, made by putting other elements into another crystal's structure, with its cell estimated from like compounds, by learned potentials and a fit to DFT's volumes"}, "values": {"band_gap_eV": 2.81, "gap_type": "indirect", "valence_top_at": "zone-boundary point k = (0, 0, 0.5)", "conduction_bottom_at": "zone-boundary point k = (0.5, 0, 0)", "least_direct_gap_eV": 3.01, "least_direct_gap_at": "zone-boundary point k = (0, 0, 0.5)", "band_gap_with_spin_orbit_eV": 2.8, "least_direct_gap_with_spin_orbit_eV": 3.0}, "ground_state": {"method": "r²SCAN+rVV10", "program": "dft", "energy_above_hull_meV_per_atom": 34, "band_gap_eV": 1.97, "band_gap_with_spin_orbit_eV": 1.96, "magnetic_order": "none"}, "notes_on_the_results": {"notes": ["The remaining notes are on the crystal's structure and ground state.", "The crystal's relaxation moved far from the starting structure."]}, "run_times": {"this_property": ["HSE06 single point with band energies, 2 runs (10 atoms): 18 s (12 k-points, bands at 1 k-point) and 25 s (45 k-points, bands at 8 k-points) on 16 vCPUs (Intel Xeon).", "HSE06+SOC single point with band energies (10 atoms, 12 k-points, bands at 1 k-point): 2.9 min on 32 vCPUs (Intel Xeon).", "Together these used 1.7 vCPU-hours."]}}